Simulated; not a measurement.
{"material": "F-43m GaP(110) on Fm-3m Rb₂S(110)", "family": "junctions of semiconductors and insulators", "design": {"substrate": "Rb2S", "film": "GaP", "fit": 1}, "method": "One abrupt interface between two stoichiometric slabs in vacuum, at 0 K, with the film strained to the substrate. Indices are on the axes of each space group's standard setting. Each crystal was relaxed beforehand in r²SCAN+rVV10 in VASP. The learned potential PET-MAD ranked its faces and endings, and with D3 chose the arrangement, and but for magnetic metals and some other magnets set the film's thinning and inner displacements and each slab's far face, which DFT holds as they are. r²SCAN+rVV10 in our DFT code (PAW, 480 eV, dipole correction) relaxed up to 6 Å on each side of the interface, and the same atoms of each slab alone, for up to three pairs of endings. The values are those of the pair with the highest work of separation less the cost of its two cuts, which is the potential's less what the bare slabs gain in DFT. Band edges are those of the unstrained bulk crystals in HSE06, plus any spin–orbit shift from r²SCAN in VASP, lined up by the atoms' potentials in each slab's middle, and followed to the interface along any field there.", "check_against_measurements": {"summary": "The valence offsets were compared with published measurements on 103 pairs, whatever face was measured, and the conduction offsets on 40, many of them derived from measured gaps. They were 0.91 and 0.93 eV off (root mean square). Half of the valence offsets were within 0.38 eV, but 19 missed by over 1 eV, and the worst by 3.9 eV. Sorted afterwards, those with a face that is said to be made neutral by a partly filled plane, or with a warning of a field, did no better than predicting no change, and those with a gap of over 6 eV were about 1.2 eV off. The work and the dipole are unchecked. About a fifth of the library was added after this comparison: most of its magnets, ordered alloys and semimetals, every crystal of over 24 atoms, and those with Pr, Nd or a noble gas.", "properties": {"valence offset": {"bar": "missed, with a mean error in a change of 0.92 eV, against a bar of 0.35 and 1.76 for predicting no change", "least_change_taken_as_resolved": "0.95 eV"}, "conduction offset": {"bar": "missed, with a mean error in a change of 0.70 eV, against a bar of 0.35 and 1.42 for predicting no change", "least_change_taken_as_resolved": "0.95 eV"}}}, "known_limit": "Our DFT code often warns that a k-mesh, which is shifted off Γ, lacks the crystal's symmetry. For 107 bulk crystals with that warning, the HSE06 gaps were within 0.1 eV of VASP's. Its effect on the slabs is untested.", "warnings": ["Nothing tests how far the two crystals would react in time, or whether this interface could be grown. Other faces, endings or oxygen contents can give very different values."], "caution": "Some of these results are doubtful; see the notes after them.", "substrate": {"formula": "Rb2S", "space_group": "Fm-3m", "lattice_lengths_A": [7.717, 7.717, 7.717], "face": "(110)", "cells_in_the_ending": 1, "outer_planes_before_relaxing": "Rb₂S, Rb₂S at 2.7 Å", "on_the_relaxed_bare_face": "each element's outermost atom lies at a depth of 0.0 Å for Rb and 0.2 Å for S", "hse06_gap_eV": 2.96, "r2scan_rvv10_gap_without_spin_orbit_coupling_eV": 2.27, "spin_orbit_coupling_included": true, "bare_ionisation_energy_eV": 4.09, "bare_electron_affinity_eV": 1.13}, "film": {"formula": "GaP", "space_group": "F-43m", "lattice_lengths_A": [5.434, 5.434, 5.434], "face": "(110)", "cells_in_the_ending": 1, "outer_planes_before_relaxing": "GaP, GaP at 1.9 Å", "on_the_relaxed_bare_face": "each element's outermost atom lies at a depth of 0.0 Å for P and 0.6 Å for Ga", "note": "The lattice lengths are the unstrained crystal's, and the bare levels the strained film's.", "hse06_gap_eV": 2.21, "r2scan_rvv10_gap_without_spin_orbit_coupling_eV": 1.79, "spin_orbit_coupling_included": true, "bare_ionisation_energy_eV": 5.75, "bare_electron_affinity_eV": 3.54}, "fit": "2 cells of GaP(110) on 1 of Rb₂S(110), with [001] along [1-10], in 42.1 Å² and 61 atoms; the film is strained by +0.4% and +0.4% in the plane and −0.1% along its normal", "values": {"valence_offset_eV": 1.42, "conduction_offset_eV": 0.67, "work_of_separation_J_per_m2": 0.73, "shortest_distance_across_A": 2.31, "interface_dipole_eV": 3.08, "alignment": "staggered (type II), with the lower conduction edge in Rb₂S and the higher valence edge in GaP"}, "standard_errors": {}, "definitions": {"valence_offset_eV": "The film's valence edge less the substrate's.", "conduction_offset_eV": "The film's conduction edge less the substrate's.", "work_of_separation_J_per_m2": "The energy to part the interface into two relaxed slabs, with the film still strained.", "shortest_distance_across_A": "The shortest distance between an atom of the substrate and one of the film.", "interface_dipole_eV": "How far joining raises the film's levels against the substrate's, from where a common vacuum level puts them."}, "search": ["the learned potential PET-MAD, with D3's dispersion, relaxed 32 placings, and has a work of separation of 0.76 J/m² for this one", "Rb₂S ends, before relaxing and in one cell of its face, in Rb₂S, Rb₂S at 2.7 Å", "GaP ends, before relaxing and in one cell of its face, in GaP, GaP at 1.9 Å"], "other_endings": [], "bonding": "shortest distance across 2.31 Å (Ga–S, the film's atom first); contacts within 1.17 times their covalent radii and 0.7 Å of both atoms' shortest: Ga–S 2.4 per nm² at 2.31 Å, P–Rb 7.1 per nm² at 3.18–3.55 Å, Ga–Rb 2.4 per nm² at 3.35 Å", "structure": {"cell_A": [[5.457, 0.0, 0.0], [0.0, 7.717, 0.0], [0.0, 0.0, 50.4]], "symbols": "Rb Rb S Rb Rb S Rb Rb S Rb Rb S Rb Rb S Rb Rb S Rb Rb S Ga P Ga P Ga P Ga P Ga P Ga P Ga P Ga P Ga P Ga P Ga P Ga P Ga P Ga P Ga P Ga P Ga P Ga P Ga P Ga P", "substrate_atoms": 21, "positions_from_the_learned_potential_A": [[2.72, 1.82, 7.17], [2.72, 5.89, 7.17], [5.45, 7.71, 7.4], [5.45, 5.76, 9.99], [5.45, 1.95, 9.99], [2.72, 3.86, 9.84], [2.73, 1.93, 12.67], [2.73, 5.79, 12.67], [0.0, 0.0, 12.67], [0.0, 5.79, 15.4], [0.0, 1.93, 15.4], [2.73, 3.86, 15.4], [2.73, 1.93, 18.13], [2.73, 5.79, 18.13], [0.0, 0.0, 18.13], [5.4, 5.8, 20.93], [0.11, 2.05, 20.71], [2.76, 3.84, 20.83], [3.1, 1.04, 22.77], [1.55, 4.42, 23.9], [0.43, 7.68, 23.56], [2.01, 6.04, 42.64], [0.88, 4.11, 43.23], [5.12, 4.11, 41.19], [3.76, 6.04, 41.11], [2.38, 6.04, 39.18], [1.01, 4.12, 39.22], [5.12, 4.12, 37.29], [3.76, 6.04, 37.29], [2.39, 6.04, 35.37], [1.03, 4.12, 35.37], [5.12, 4.12, 33.45], [3.76, 6.04, 33.45], [2.39, 6.04, 31.53], [1.03, 4.12, 31.53], [5.1, 4.11, 29.65], [3.76, 6.06, 29.62], [2.4, 6.09, 27.68], [1.08, 4.11, 27.76], [4.72, 4.13, 26.35], [3.65, 6.04, 25.7], [2.01, 2.18, 42.64], [0.88, 0.25, 43.23], [5.12, 0.25, 41.19], [3.76, 2.18, 41.11], [2.38, 2.19, 39.18], [1.01, 0.26, 39.22], [5.12, 0.26, 37.29], [3.76, 2.19, 37.29], [2.39, 2.19, 35.37], [1.03, 0.26, 35.37], [5.12, 0.26, 33.45], [3.76, 2.19, 33.45], [2.39, 2.19, 31.53], [1.03, 0.26, 31.53], [5.14, 0.26, 29.59], [3.75, 2.18, 29.61], [2.4, 2.14, 27.66], [1.0, 0.26, 27.62], [5.05, 0.23, 25.7], [3.68, 2.21, 25.68]], "relaxed_positions_A": [[2.72, 1.82, 7.17], [2.72, 5.89, 7.17], [5.45, 7.71, 7.4], [5.45, 5.76, 9.99], [5.45, 1.95, 9.99], [2.72, 3.86, 9.84], [2.73, 1.93, 12.67], [2.73, 5.79, 12.67], [0.0, 0.0, 12.67], [0.0, 5.79, 15.4], [0.0, 1.93, 15.4], [2.73, 3.86, 15.4], [2.73, 1.93, 18.13], [2.73, 5.79, 18.13], [0.0, 0.0, 18.13], [5.4, 5.8, 20.94], [0.09, 2.04, 20.74], [2.75, 3.84, 20.78], [3.07, 1.04, 22.8], [1.54, 4.43, 23.93], [0.4, 7.68, 23.55], [2.01, 6.04, 42.65], [0.88, 4.11, 43.25], [5.12, 4.12, 41.21], [3.77, 6.04, 41.13], [2.38, 6.05, 39.2], [1.01, 4.12, 39.23], [5.13, 4.12, 37.3], [3.77, 6.05, 37.3], [2.4, 6.05, 35.38], [1.04, 4.12, 35.38], [5.13, 4.12, 33.46], [3.77, 6.05, 33.46], [2.4, 6.05, 31.54], [1.04, 4.12, 31.54], [5.1, 4.12, 29.66], [3.76, 6.06, 29.63], [2.41, 6.09, 27.68], [1.08, 4.12, 27.76], [4.71, 4.14, 26.37], [3.66, 6.06, 25.7], [2.01, 2.18, 42.65], [0.88, 0.25, 43.25], [5.12, 0.26, 41.21], [3.77, 2.19, 41.13], [2.38, 2.19, 39.2], [1.01, 0.26, 39.23], [5.13, 0.26, 37.3], [3.77, 2.19, 37.3], [2.4, 2.19, 35.38], [1.04, 0.26, 35.38], [5.13, 0.26, 33.46], [3.77, 2.19, 33.46], [2.4, 2.19, 31.54], [1.04, 0.26, 31.54], [5.14, 0.26, 29.6], [3.75, 2.18, 29.62], [2.41, 2.14, 27.67], [1.01, 0.26, 27.63], [5.06, 0.24, 25.7], [3.69, 2.21, 25.69]], "largest_force_eV_per_A": 0.033}, "notes_on_the_results": {"warnings": ["The joined cell has rearranged, moving an atom of Rb in Rb₂S by 1.8 Å, and another search could end elsewhere."]}, "run_times": ["structure search with the learned potential PET-MAD and D3 (61 atoms): 151 s on 16 vCPUs (AMD EPYC).", "r²SCAN+rVV10 potentials and edges of a bulk crystal in our DFT code, 2 runs (2 to 3 atoms): 3 to 4 s each on 16 vCPUs (AMD EPYC).", "HSE06 band edges of a bulk crystal in our DFT code, 2 runs (2 to 3 atoms): 5 to 8 s each on 16 vCPUs (AMD EPYC, Intel Xeon).", "r²SCAN+rVV10 relaxation of a slab in our DFT code, 3 runs (21 to 61 atoms): 17 to 55 s each on 16 vCPUs (AMD EPYC, Intel Xeon).", "r²SCAN+rVV10 single point of a slab in our DFT code, 3 runs (21 to 61 atoms): 10 to 55 s each on 16 vCPUs (AMD EPYC)."]}